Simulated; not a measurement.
{"material": "P-3m1 HfS₂(0001) on R-3c TeO₃(0001)", "family": "junctions of semiconductors and insulators", "design": {"substrate": "TeO3", "film": "HfS2", "fit": 1}, "method": "One abrupt interface between two stoichiometric slabs in vacuum, at 0 K, with the film strained to the substrate. Indices are on the axes of each space group's standard setting. Each crystal was relaxed beforehand in r²SCAN+rVV10 in VASP. The learned potential PET-MAD ranked its faces and endings, and with D3 chose the arrangement, and but for magnetic metals and some other magnets set the film's thinning and inner displacements and each slab's far face, which DFT holds as they are. r²SCAN+rVV10 in our DFT code (PAW, 480 eV, dipole correction) relaxed up to 6 Å on each side of the interface, and the same atoms of each slab alone, for up to three pairs of endings. The values are those of the pair with the highest work of separation less the cost of its two cuts, which is the potential's less what the bare slabs gain in DFT. Band edges are those of the unstrained bulk crystals in HSE06, plus any spin–orbit shift from r²SCAN in VASP, lined up by the atoms' potentials in each slab's middle, and followed to the interface along any field there.", "check_against_measurements": {"summary": "The valence offsets were compared with published measurements on 103 pairs, whatever face was measured, and the conduction offsets on 40, many of them derived from measured gaps. They were 0.91 and 0.93 eV off (root mean square). Half of the valence offsets were within 0.38 eV, but 19 missed by over 1 eV, and the worst by 3.9 eV. Sorted afterwards, those with a face that is said to be made neutral by a partly filled plane, or with a warning of a field, did no better than predicting no change, and those with a gap of over 6 eV were about 1.2 eV off. The work and the dipole are unchecked. About a fifth of the library was added after this comparison: most of its magnets, ordered alloys and semimetals, every crystal of over 24 atoms, and those with Pr, Nd or a noble gas.", "properties": {"valence offset": {"bar": "missed, with a mean error in a change of 0.92 eV, against a bar of 0.35 and 1.76 for predicting no change", "least_change_taken_as_resolved": "0.95 eV"}, "conduction offset": {"bar": "missed, with a mean error in a change of 0.70 eV, against a bar of 0.35 and 1.42 for predicting no change", "least_change_taken_as_resolved": "0.95 eV"}}}, "known_limit": "Our DFT code often warns that a k-mesh, which is shifted off Γ, lacks the crystal's symmetry. For 107 bulk crystals with that warning, the HSE06 gaps were within 0.1 eV of VASP's. Its effect on the slabs is untested.", "warnings": ["Nothing tests how far the two crystals would react in time, or whether this interface could be grown. Other faces, endings or oxygen contents can give very different values."], "caution": "Some of these results are doubtful; see the notes after them.", "substrate": {"formula": "TeO3", "space_group": "R-3c", "lattice_lengths_A": [4.883, 4.883, 13.041], "face": "(0001)", "cells_in_the_ending": 2, "outer_planes_before_relaxing": "O₃, Te₂ at 1.1 Å, O₆ at 2.2 Å", "on_the_relaxed_bare_face": "each element's outermost atom lies at a depth of 0.0 Å for O and 2.1 Å for Te", "hse06_gap_eV": 3.15, "r2scan_rvv10_gap_without_spin_orbit_coupling_eV": 2.13, "spin_orbit_coupling_included": true, "bare_ionisation_energy_eV": 9.45, "bare_electron_affinity_eV": 6.31}, "film": {"formula": "HfS2", "space_group": "P-3m1", "lattice_lengths_A": [3.63, 3.63, 5.885], "face": "(0001)", "cells_in_the_ending": 1, "outer_planes_before_relaxing": "S, Hf at 1.4 Å, S at 2.9 Å", "on_the_relaxed_bare_face": "each element's outermost atom lies at a depth of 0.0 Å for S and 1.4 Å for Hf", "note": "The lattice lengths are the unstrained crystal's, and the bare levels the strained film's.", "hse06_gap_eV": 1.85, "r2scan_rvv10_gap_without_spin_orbit_coupling_eV": 1.33, "spin_orbit_coupling_included": true, "bare_ionisation_energy_eV": 6.89, "bare_electron_affinity_eV": 5.04}, "fit": "7 cells of HfS₂(0001) on 4 of TeO₃(0001), with [41-50] along [11-20], in 82.6 Å² and 228 atoms; the film is strained by +1.7% and +1.7% in the plane and −1.0% along its normal", "values": {"valence_offset_eV": 2.24, "conduction_offset_eV": 0.94, "work_of_separation_J_per_m2": 1.14, "shortest_distance_across_A": 1.51, "interface_dipole_eV": -0.33, "alignment": "staggered (type II), with the lower conduction edge in TeO₃ and the higher valence edge in HfS₂"}, "standard_errors": {}, "definitions": {"valence_offset_eV": "The film's valence edge less the substrate's.", "conduction_offset_eV": "The film's conduction edge less the substrate's.", "work_of_separation_J_per_m2": "The energy to part the interface into two relaxed slabs, with the film still strained.", "shortest_distance_across_A": "The shortest distance between an atom of the substrate and one of the film.", "interface_dipole_eV": "How far joining raises the film's levels against the substrate's, from where a common vacuum level puts them."}, "search": ["the learned potential PET-MAD, with D3's dispersion, relaxed 64 placings of 2 pairs of endings, and has a work of separation of 1.14 J/m² for this one", "TeO₃(0001) is made neutral by a partly filled outer plane, and ends, before relaxing and in 2 cells of its face, in O₃, Te₂ at 1.1 Å, O₆ at 2.2 Å", "HfS₂ ends, before relaxing and in one cell of its face, in S, Hf at 1.4 Å, S at 2.9 Å"], "other_endings": [], "bonding": "shortest distance across 1.51 Å (S–O, the film's atom first); contacts within 1.17 times their covalent radii and 0.7 Å of both atoms' shortest: S–O 3.6 per nm² at 1.51–1.58 Å, Hf–O 3.6 per nm² at 2.00–2.03 Å", "structure": {"cell_A": [[-4.883, 8.458, 0.0], [-4.883, -8.458, 0.0], [0.0, 0.0, 56.0]], "symbols": "O O O Te Te O O O O O O Te Te O O O O O O Te Te O O O O O O Te Te O O O O O O Te Te O O O O O O Te Te O O O O O O Te Te O O O O O O Te Te O O O O O O Te Te O O O O O O Te Te O O O O O O Te Te O O O O O O Te Te O O O O O O Te Te O O O O O O Te Te O O O O O O Te Te O O O O O O Te Te O O O O O O Te Te O O O O O O Te Te O O O S Hf S S Hf S S Hf S S Hf S S Hf S S Hf S S Hf S S Hf S S Hf S S Hf S S Hf S S Hf S S Hf S S Hf S S Hf S S Hf S S Hf S S Hf S S Hf S S Hf S S Hf S S Hf S S Hf S S Hf S S Hf S S Hf S S Hf S S Hf S", "substrate_atoms": 144, "positions_from_the_learned_potential_A": [[-0.73, 0.32, 7.48], [-4.53, -7.33, 7.28], [-5.44, -2.26, 6.91], [-4.75, -2.86, 8.46], [-7.47, 1.42, 8.45], [-5.72, -1.55, 9.53], [-8.05, -0.12, 9.39], [-5.76, 1.49, 9.47], [-0.87, -1.47, 9.58], [-3.13, -0.13, 9.32], [-3.25, -2.72, 9.65], [-7.31, -1.47, 10.63], [-2.43, -1.38, 10.72], [-6.47, 2.91, 11.71], [-4.15, 1.36, 11.72], [-6.47, -0.1, 11.71], [-4.03, -1.31, 11.74], [-1.7, -2.81, 11.76], [-1.59, -0.03, 11.74], [-7.31, 4.23, 12.86], [-4.9, -0.0, 12.86], [-3.32, -2.93, 13.95], [-5.57, -1.41, 13.95], [-3.32, 0.11, 13.95], [-5.76, 1.3, 13.95], [-8.01, 2.82, 13.95], [-8.2, 0.11, 13.95], [-4.88, -2.82, 15.04], [-7.32, 1.41, 15.04], [-4.01, 1.52, 16.12], [-1.76, 0.0, 16.12], [-4.01, -1.52, 16.12], [-1.56, -2.71, 16.12], [-6.64, 0.0, 16.12], [-6.45, 2.71, 16.12], [-7.32, -1.41, 17.21], [-2.44, -1.41, 17.21], [-8.2, -0.11, 18.3], [-3.13, -2.82, 18.3], [-0.88, -1.3, 18.3], [-3.32, -0.11, 18.3], [-5.57, 1.41, 18.3], [-5.76, -1.3, 18.3], [-2.44, -4.23, 19.38], [-4.88, 0.0, 19.38], [-1.56, 0.11, 20.47], [-6.64, 2.82, 20.47], [-8.89, 1.3, 20.47], [-6.45, 0.11, 20.47], [-4.2, -1.41, 20.47], [-4.01, 1.3, 20.47], [-4.88, -2.82, 21.56], [-7.33, 1.41, 21.56], [-5.73, -1.48, 22.68], [-8.09, 0.01, 22.67], [-5.73, 1.49, 22.66], [-5.74, 6.95, 22.7], [-3.19, 0.0, 22.64], [-3.32, -2.73, 22.76], [-7.34, -1.42, 23.69], [-2.45, -1.35, 23.76], [-6.43, 2.87, 24.84], [-4.11, 1.4, 24.83], [-6.55, -0.05, 24.8], [-3.97, -1.28, 25.01], [-1.73, -2.72, 25.02], [-1.59, -0.07, 24.88], [-7.26, 4.19, 25.88], [-5.05, 0.04, 25.93], [-5.22, -1.4, 27.23], [-5.65, 1.28, 27.08], [-7.87, 0.07, 27.21], [-3.17, -3.91, 7.48], [-2.09, -3.1, 7.28], [-3.0, 1.97, 6.91], [-2.31, 1.37, 8.46], [-5.03, 5.65, 8.45], [-3.27, 2.68, 9.53], [-5.61, 4.11, 9.39], [-3.31, 5.72, 9.47], [-3.31, -5.7, 9.58], [-5.57, -4.36, 9.32], [-5.7, -6.95, 9.65], [-4.87, 2.76, 10.63], [-4.87, -5.61, 10.72], [-8.91, -1.32, 11.71], [-6.59, -2.87, 11.72], [-4.03, 4.13, 11.71], [-6.47, -5.54, 11.74], [-4.14, -7.04, 11.76], [-4.03, -4.25, 11.74], [-9.75, -0.0, 12.86], [-2.46, 4.23, 12.86], [-0.88, 1.3, 13.95], [-3.13, 2.82, 13.95], [-5.76, -4.12, 13.95], [-3.32, 5.53, 13.95], [-5.57, 7.05, 13.95], [-5.76, 4.34, 13.95], [-2.44, 1.41, 15.04], [-4.88, 5.64, 15.04], [-6.45, -2.71, 16.12], [-4.2, -4.23, 16.12], [-1.56, 2.71, 16.12], [-4.01, -6.94, 16.12], [-4.2, 4.23, 16.12], [-4.01, 6.94, 16.12], [-4.88, 2.82, 17.21], [-4.88, -5.64, 17.21], [-5.76, 4.12, 18.3], [-5.57, -7.05, 18.3], [-3.32, -5.53, 18.3], [-5.76, -4.34, 18.3], [-8.01, -2.82, 18.3], [-3.32, 2.93, 18.3], [-0.0, 0.0, 19.38], [-2.44, 4.23, 19.38], [-4.01, -4.12, 20.47], [-4.2, 7.05, 20.47], [-6.45, 5.53, 20.47], [-4.01, 4.34, 20.47], [-1.76, 2.82, 20.47], [-6.45, -2.93, 20.47], [-2.44, 1.41, 21.55], [-4.89, 5.63, 21.55], [-3.25, 2.77, 22.66], [-5.6, 4.23, 22.69], [-3.3, 5.69, 22.65], [-3.32, -5.74, 22.74], [-5.59, -4.21, 22.72], [-0.85, 1.46, 22.68], [-4.82, 2.81, 23.72], [-4.93, -5.67, 23.79], [-8.91, -1.37, 24.86], [-6.61, -2.71, 24.92], [-4.04, 4.22, 24.84], [-6.43, -5.54, 24.94], [-4.15, -7.0, 25.07], [-4.05, -4.34, 25.01], [-9.71, -0.07, 25.98], [-7.4, -4.09, 25.99], [-2.45, 3.34, 28.72], [-3.46, 5.79, 27.48], [-4.34, 3.29, 27.22], [-6.73, -2.92, 49.09], [-3.93, 5.94, 47.68], [-7.43, -0.91, 46.27], [-6.73, -2.92, 43.27], [-3.94, 5.94, 41.86], [-7.43, -0.9, 40.45], [-6.73, -2.92, 37.44], [-3.94, 5.94, 36.03], [-7.43, -0.9, 34.62], [-6.83, -2.74, 30.82], [-3.99, 6.01, 29.3], [-7.56, -0.35, 28.68], [-3.94, -5.33, 49.09], [-6.03, -4.94, 47.68], [-4.64, -3.32, 46.27], [-3.94, -5.33, 43.27], [-6.04, -4.93, 41.86], [-4.64, -3.32, 40.45], [-3.94, -5.33, 37.44], [-6.04, -4.93, 36.03], [-4.64, -3.32, 34.62], [-3.99, -5.19, 31.82], [-5.95, -4.95, 30.2], [-4.39, -3.72, 28.66], [-3.24, -1.71, 49.09], [-5.33, -1.31, 47.68], [-3.94, 0.3, 46.27], [-3.25, -1.71, 43.27], [-5.34, -1.31, 41.86], [-3.94, 0.3, 40.45], [-3.25, -1.71, 37.44], [-5.34, -1.31, 36.03], [-3.94, 0.3, 34.62], [-3.48, -1.71, 31.46], [-5.23, -1.39, 29.22], [-3.71, 0.57, 28.94], [-6.03, 0.71, 49.09], [-8.12, 1.1, 47.68], [-6.73, 2.72, 46.27], [-6.04, 0.71, 43.27], [-8.13, 1.11, 41.86], [-6.73, 2.72, 40.45], [-6.04, 0.71, 37.44], [-8.13, 1.11, 36.03], [-6.73, 2.72, 34.62], [-6.12, 0.31, 31.58], [-8.23, 1.2, 30.6], [-6.77, 2.67, 29.11], [-5.33, 4.33, 49.09], [-2.54, -3.73, 47.68], [-6.03, 6.34, 46.27], [-5.34, 4.33, 43.27], [-2.55, -3.72, 41.86], [-6.04, 6.35, 40.45], [-5.34, 4.33, 37.44], [-2.55, -3.72, 36.03], [-6.04, 6.35, 34.62], [-5.15, 4.44, 31.47], [-2.46, -3.7, 30.38], [-1.48, -2.01, 28.69], [-4.64, 7.96, 49.09], [-1.84, -0.1, 47.68], [-5.33, -6.95, 46.27], [-4.64, 7.96, 43.27], [-1.85, -0.1, 41.86], [-5.34, -6.94, 40.45], [-4.64, 7.96, 37.44], [-1.85, -0.1, 36.03], [-5.34, -6.94, 34.62], [-4.59, 7.75, 31.58], [-1.83, -0.12, 30.47], [-5.25, -7.05, 28.99], [-2.54, 1.92, 49.09], [-4.63, 2.31, 47.68], [-3.24, 3.93, 46.27], [-2.55, 1.92, 43.27], [-4.64, 2.32, 41.86], [-3.25, 3.93, 40.45], [-2.55, 1.92, 37.44], [-4.64, 2.32, 36.03], [-3.25, 3.93, 34.62], [-2.52, 2.01, 31.73], [-4.81, 2.08, 30.64], [-4.0, 3.52, 28.64]], "relaxed_positions_A": [[-0.73, 0.32, 7.48], [-4.53, -7.33, 7.28], [-5.44, -2.26, 6.91], [-4.75, -2.86, 8.46], [-7.47, 1.42, 8.45], [-5.72, -1.55, 9.53], [-8.05, -0.12, 9.39], [-5.76, 1.49, 9.47], [-0.87, -1.47, 9.58], [-3.13, -0.13, 9.32], [-3.25, -2.72, 9.65], [-7.31, -1.47, 10.63], [-2.43, -1.38, 10.72], [-6.47, 2.91, 11.71], [-4.15, 1.36, 11.72], [-6.47, -0.1, 11.71], [-4.03, -1.31, 11.74], [-1.7, -2.81, 11.76], [-1.59, -0.03, 11.74], [-7.31, 4.23, 12.86], [-4.9, -0.0, 12.86], [-3.32, -2.93, 13.95], [-5.57, -1.41, 13.95], [-3.32, 0.11, 13.95], [-5.76, 1.3, 13.95], [-8.01, 2.82, 13.95], [-8.2, 0.11, 13.95], [-4.88, -2.82, 15.04], [-7.32, 1.41, 15.04], [-4.01, 1.52, 16.12], [-1.76, 0.0, 16.12], [-4.01, -1.52, 16.12], [-1.56, -2.71, 16.12], [-6.64, 0.0, 16.12], [-6.45, 2.71, 16.12], [-7.32, -1.41, 17.21], [-2.44, -1.41, 17.21], [-8.2, -0.11, 18.3], [-3.13, -2.82, 18.3], [-0.88, -1.3, 18.3], [-3.32, -0.11, 18.3], [-5.57, 1.41, 18.3], [-5.76, -1.3, 18.3], [-2.44, -4.23, 19.38], [-4.88, 0.0, 19.38], [-1.56, 0.11, 20.47], [-6.64, 2.82, 20.47], [-8.89, 1.3, 20.47], [-6.45, 0.11, 20.47], [-4.2, -1.41, 20.47], [-4.01, 1.3, 20.47], [-4.88, -2.82, 21.58], [-7.33, 1.42, 21.58], [-5.75, -1.51, 22.66], [-8.05, -0.0, 22.64], [-5.74, 1.53, 22.64], [-5.76, 6.93, 22.67], [-3.17, -0.0, 22.61], [-3.32, -2.71, 22.73], [-7.35, -1.42, 23.7], [-2.45, -1.34, 23.76], [-6.42, 2.9, 24.79], [-4.12, 1.39, 24.78], [-6.52, -0.06, 24.75], [-3.97, -1.28, 24.97], [-1.75, -2.72, 24.98], [-1.58, -0.08, 24.84], [-7.26, 4.19, 25.86], [-5.05, 0.03, 25.9], [-5.21, -1.41, 27.18], [-5.66, 1.27, 27.02], [-7.85, 0.05, 27.11], [-3.17, -3.91, 7.48], [-2.09, -3.1, 7.28], [-3.0, 1.97, 6.91], [-2.31, 1.37, 8.46], [-5.03, 5.65, 8.45], [-3.27, 2.68, 9.53], [-5.61, 4.11, 9.39], [-3.31, 5.72, 9.47], [-3.31, -5.7, 9.58], [-5.57, -4.36, 9.32], [-5.7, -6.95, 9.65], [-4.87, 2.76, 10.63], [-4.87, -5.61, 10.72], [-8.91, -1.32, 11.71], [-6.59, -2.87, 11.72], [-4.03, 4.13, 11.71], [-6.47, -5.54, 11.74], [-4.14, -7.04, 11.76], [-4.03, -4.25, 11.74], [-9.75, -0.0, 12.86], [-2.46, 4.23, 12.86], [-0.88, 1.3, 13.95], [-3.13, 2.82, 13.95], [-5.76, -4.12, 13.95], [-3.32, 5.53, 13.95], [-5.57, 7.05, 13.95], [-5.76, 4.34, 13.95], [-2.44, 1.41, 15.04], [-4.88, 5.64, 15.04], [-6.45, -2.71, 16.12], [-4.2, -4.23, 16.12], [-1.56, 2.71, 16.12], [-4.01, -6.94, 16.12], [-4.2, 4.23, 16.12], [-4.01, 6.94, 16.12], [-4.88, 2.82, 17.21], [-4.88, -5.64, 17.21], [-5.76, 4.12, 18.3], [-5.57, -7.05, 18.3], [-3.32, -5.53, 18.3], [-5.76, -4.34, 18.3], [-8.01, -2.82, 18.3], [-3.32, 2.93, 18.3], [0.0, 0.0, 19.38], [-2.44, 4.23, 19.38], [-4.01, -4.12, 20.47], [-4.2, 7.05, 20.47], [-6.45, 5.53, 20.47], [-4.01, 4.34, 20.47], [-1.76, 2.82, 20.47], [-6.45, -2.93, 20.47], [-2.43, 1.41, 21.55], [-4.89, 5.64, 21.56], [-3.27, 2.76, 22.63], [-5.57, 4.23, 22.67], [-3.31, 5.72, 22.62], [-3.34, -5.77, 22.73], [-5.56, -4.22, 22.69], [-0.85, 1.47, 22.63], [-4.81, 2.82, 23.73], [-4.95, -5.68, 23.8], [-8.91, -1.32, 24.81], [-6.67, -2.72, 24.9], [-4.04, 4.22, 24.82], [-6.42, -5.58, 24.89], [-4.13, -7.01, 25.03], [-4.03, -4.37, 24.98], [-9.7, -0.06, 25.98], [-7.48, -4.03, 26.08], [-2.38, 3.31, 28.71], [-3.47, 5.79, 27.3], [-4.24, 3.28, 27.18], [-6.71, -2.97, 49.09], [-3.92, 5.89, 47.68], [-7.41, -0.96, 46.28], [-6.72, -2.97, 43.27], [-3.93, 5.9, 41.86], [-7.42, -0.95, 40.45], [-6.72, -2.97, 37.44], [-3.93, 5.9, 36.03], [-7.42, -0.95, 34.63], [-6.84, -2.79, 30.75], [-3.99, 5.98, 29.21], [-7.53, -0.4, 28.59], [-3.92, -5.38, 49.09], [-6.01, -4.99, 47.68], [-4.62, -3.37, 46.28], [-3.93, -5.38, 43.27], [-6.02, -4.98, 41.86], [-4.63, -3.37, 40.45], [-3.93, -5.38, 37.44], [-6.02, -4.98, 36.03], [-4.63, -3.37, 34.63], [-3.94, -5.27, 31.8], [-5.89, -5.0, 30.19], [-4.37, -3.76, 28.61], [-3.23, -1.76, 49.09], [-5.31, -1.36, 47.68], [-3.92, 0.25, 46.28], [-3.23, -1.76, 43.27], [-5.32, -1.35, 41.86], [-3.93, 0.26, 40.45], [-3.23, -1.76, 37.44], [-5.32, -1.35, 36.03], [-3.93, 0.26, 34.63], [-3.43, -1.76, 31.42], [-5.19, -1.43, 29.18], [-3.66, 0.51, 28.85], [-6.02, 0.66, 49.09], [-8.1, 1.05, 47.68], [-6.71, 2.67, 46.28], [-6.02, 0.66, 43.27], [-8.11, 1.06, 41.86], [-6.72, 2.67, 40.45], [-6.02, 0.66, 37.44], [-8.11, 1.06, 36.03], [-6.72, 2.67, 34.63], [-6.06, 0.24, 31.5], [-8.17, 1.13, 30.54], [-6.76, 2.62, 29.05], [-5.32, 4.28, 49.09], [-2.52, -3.78, 47.68], [-6.02, 6.29, 46.28], [-5.32, 4.28, 43.27], [-2.53, -3.77, 41.86], [-6.02, 6.3, 40.45], [-5.32, 4.28, 37.44], [-2.53, -3.77, 36.03], [-6.02, 6.3, 34.63], [-5.11, 4.4, 31.4], [-2.44, -3.76, 30.34], [-1.46, -2.06, 28.62], [-4.62, 7.91, 49.09], [-1.83, -0.15, 47.68], [-5.32, -7.0, 46.28], [-4.63, 7.91, 43.27], [-1.84, -0.15, 41.86], [-5.32, -6.99, 40.45], [-4.63, 7.91, 37.44], [-1.84, -0.15, 36.03], [-5.32, -6.99, 34.63], [-4.57, 7.68, 31.5], [-1.8, -0.17, 30.42], [-5.2, -7.09, 28.93], [-2.53, 1.87, 49.09], [-4.62, 2.26, 47.68], [-3.23, 3.88, 46.28], [-2.53, 1.87, 43.27], [-4.63, 2.27, 41.86], [-3.23, 3.88, 40.45], [-2.53, 1.87, 37.44], [-4.63, 2.27, 36.03], [-3.23, 3.88, 34.63], [-2.48, 1.93, 31.7], [-4.75, 2.03, 30.56], [-3.94, 3.5, 28.64]], "largest_force_eV_per_A": 0.029}, "notes_on_the_results": {"warnings": ["The slab of TeO₃ carries a field, by which its levels are put 0.19 eV higher at the interface than in its middle. The values are less sure for that.", "Alone, the slab of TeO₃ has states deep in its gap, as a face that isn't fully reconstructed does. Its bare levels, the dipole and the work may therefore be far from a real surface's, and so may the line-up where the crystals hardly bond.", "The joined cell has next to no gap in r²SCAN, so the offsets depend on how the states there are filled.", "The joined cell has rearranged, moving an atom of O in TeO₃ by 1.9 Å, and another search could end elsewhere.", "The crystals have begun to react or mix, and the values include that. These atoms have lost at least half of their shortest bonds to their own crystal, and are bonded to the other: 1 O of TeO₃ (from Te to S).", "Alone, the slab of TeO₃ has rearranged, moving an atom of O by 2.7 Å. Its bare levels are that slab's, and the work is measured against it."]}, "run_times": ["structure search with the learned potential PET-MAD and D3 (228 atoms): 1,138 s on 16 vCPUs (AMD EPYC).", "r²SCAN+rVV10 potentials and edges of a bulk crystal in our DFT code, 2 runs (3 to 8 atoms): 5 to 7 s each on 16 vCPUs (AMD EPYC, Intel Xeon).", "HSE06 band edges of a bulk crystal in our DFT code, 2 runs (3 to 8 atoms): 8 to 11 s each on 16 vCPUs (AMD EPYC).", "r²SCAN+rVV10 relaxation of a slab in our DFT code, 3 runs (84 to 228 atoms): 48 to 1,594 s each on 16 vCPUs (AMD EPYC).", "r²SCAN+rVV10 single point of a slab in our DFT code (228 atoms): 425 s on 60 vCPUs (AMD EPYC).", "r²SCAN+rVV10 single point of a slab in our DFT code, 2 runs (84 to 144 atoms): 122 to 179 s each on 16 vCPUs (AMD EPYC)."]}